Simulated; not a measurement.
{"film": "amorphous In–Ga–Zn oxide (In:Ga:Zn = 2:2:1)", "defect": "one added F", "series": "Added F atoms in amorphous In–Ga–Zn oxide (In:Ga:Zn = 2:2:1), from site to site", "method": "Plane-wave PAW DFT in our DFT code, at the one k-point (¼, ¼, ¼) and at the film's own fixed lattice. r²SCAN found the structures, with the middle of a smooth cutoff at 330 eV in the searches and then at 540 eV. HSE06, DD-PBE0 and HISS are single points at those structures, at 510 eV. DD-PBE0 has 1/ε∞ = 0.278 of exact exchange, by the film's calculated ε∞, and HISS is a double range-separated hybrid. An even number of electrons was relaxed without spin, and then tested for a lower magnetic state in r²SCAN, but not in the hybrids. \"HSE06, relaxed\" is no single point, but has each structure converged again in HSE06. At each charge DFT relaxed starting structures about the site. Where a first round of those gave a form of the wanted sort, with an even number of electrons, a learned potential proposed more. The lowest form of that sort was taken, which needn't be the lowest in the cell. Where hops were searched, it then settled, step by step, into any lower minimum that it reaches with its charge kept, either over less than 0.2 eV or, if that minimum is no hop away, by a way no higher than its lowest hop. The film wasn't annealed about it. Only the ion F⁻ was searched, between the film's atoms or in the place of an O that it pushes out. The first starts lay within about 3.5 Å of the chosen O, and were followed wherever they relaxed to. A hop moves the defect by over 1.5 Å, or changes which anions are bonded to each other. It keeps its charge all the way, and in r²SCAN has a barrier back of at least 0.15 eV. Ways on which the charge leaves for a band weren't aimed at, and don't count. A move of under 2.5 Å counts only if the ion both loses a metal and gains one. Changing places with an O was hardly searched. A hop may only cross the void that it's in, and leaving that can take several times as much, so the lowest doesn't show how mobile it is. A hop's barrier is r²SCAN's highest saddle over the start, with no zero-point energy or correction for images. Where it has several, those within 0.1 eV of that one were tested too, and some lower ones, as where its prefactor is large. Its rate adds the waiting time over any of them that lengthens the wait by a quarter or more in some method. An untested one may still be the slowest. A rate is along that one way, and counts no time in any minimum but the start. A hop's end may fall further. A single hop may be undone, so these aren't the activation energies of diffusion. Climbing-image nudged elastic bands (NEBs) ran towards the likeliest neighbouring minima. A saddle was sought at each hump, and any that converged was relaxed down both sides, until saddles, or NEBs with no hump, joined the two ends, or a few rounds had run. The lowest hops found are given, with each sort of end in turn. Rates are from harmonic transition-state theory with quantum modes and no thermal expansion, times Skodje and Truhlar's tunnelling factor for a parabolic barrier. A prefactor is one saddle's rate divided by exp(−barrier/kT), so it includes the zero-point energy, which the barrier leaves out. Every method's rate has r²SCAN's prefactor, in which any other mode within 15 cm⁻¹ of zero counts as 15. The modes are the whole cell's, at the lower cutoff. Structures and charges are r²SCAN's. A way that was still unjoined after a few rounds of NEBs was dropped, unless those put it under every joined hop, in which case more were run. In, Ga and Zn count as bonded to O, F or N within 2.65, 2.35 and 2.5 Å, and to Cl within 0.35 more. Two anions are bonded within 2.1 Å, or 2.3 with Cl. A metal's count of O leaves out an added O₂. Its bond to O is broken or made if it passes that length by 0.15 Å on both sides.", "film's_making": "The film is modelled by 8 cubic, periodic and stoichiometric cells of 168 atoms, with no surface and no hydrogen of their own. A learned potential cooled each from a melt, at 10 K/ps from 1,900 to 700 K, at no pressure. r²SCAN relaxed the cells to zero pressure, though a cube keeps a shear stress of about 1 GPa, and aged them: it put a vacancy (neutral, and +2) or a proton at each O, or a hydride beside each metal atom, relaxed, undid that and relaxed again, and kept any form that was over 0.04 eV lower with no O–O or metal–metal bond. A wider search can still find lower ones. A sputtered or ALD film isn't made so, and its structure may differ.", "known_errors": "At 14 sites of seven such defects in two compositions, r²SCAN's search was repeated with about twice the starts and paths. Two, of F and Cl in an O's place, found lower starts and hadn't ended. Of the others' 14 lowest barriers, eight stayed within 0.05 eV, and six fell, by 3 to 23%, so a lower hop is often missed. Converged again in cells four times as large, in r²SCAN at the lower cutoff, 13 barriers moved by 0.06 eV (root mean square; 4% of their mean), and one of them by about 20%. Another, which moves 26 atoms, didn't converge there. At the same structures, 94 r²SCAN barriers, none of them O₂'s, differed in VASP by 0.05 eV (root mean square; 4% of their mean), and the oxide ion's by 9%. Against the RPA at the same structures, 131 barriers of F, Cl, N₂ and the oxide ion differed by 8% in r²SCAN, 4% in HSE06, 5% in DD-PBE0 and 14% in HISS (root mean squares, over their mean of 1.3 eV). These defects' prefactors weren't tested, and nor was the harmonic approximation.", "lab_check": "We know of no measured barrier or rate that is surely this defect's, so these values are unchecked.", "cell": {"atoms": "In28 Ga28 Zn14 O98", "side_Å": 12.92, "film's_density_g/cm³": 5.88}, "site": "cell 1, site 134, an O that was chosen at random, apart from its cell's others", "charges": [{"charge": "−1", "start": {"it_is": "a fluoride ion", "its_anions": [{"atom": "F", "its_metals_(and_how_many_O_each_has)": "In at 2.13 Å (5 O), In at 2.14 Å (5 O)", "Bader_charge_e": -0.8}]}, "search": "21 relaxations at neighbouring places, 27 NEBs and 27 saddles, some of which may be the same", "hops": [{"hop": "F moves to another place", "found_by": "the search from cell 1, site 137, which reached this same start", "its_move_Å": 3.76, "its_metals": {"kept": "none", "lost": "In2", "gained": "GaZn"}, "saddles_on_the_way": 3, "film's_change": {"furthest_move": "F by 3.76 Å", "move_over_0.5_Å": "1 F, 1 Zn and 3 O", "bonds_broken": "1 Ga–O and 1 Zn–O", "bonds_made": "1 In–O and 1 Zn–O"}, "saddle": {"its_unstable_mode_moves_most": "F", "its_anions": [{"atom": "F", "its_metals_(and_how_many_O_each_has)": "Ga at 1.84 Å (4 O)", "Bader_charge_e": -0.79}], "atoms_within_3.5_Å_of_the_moving_F_xyz": "F 0.00 0.00 0.00; Ga -0.39 1.77 0.31; O -0.07 1.87 -1.67; O -0.62 1.31 2.19; Zn 1.64 0.96 -1.87; O 0.53 -2.54 -0.81; Zn -1.04 -1.96 -1.66; O -0.84 -2.35 1.87; O 3.02 1.10 -0.50; O -2.17 2.40 0.51; O 2.24 -1.03 -2.19; In 1.00 -2.99 1.16; O 2.64 -1.72 1.21; O 0.76 3.30 0.30", "imaginary_wavenumber_cm⁻¹": 84}, "end": {"it_is": "a fluoride ion", "its_anions": [{"atom": "F", "its_metals_(and_how_many_O_each_has)": "Ga at 1.94 Å (4 O), Zn at 2.06 Å (3 O)", "Bader_charge_e": -0.8}]}, "end_over_the_start_eV": {"r²SCAN": 0.61, "HSE06": 0.61, "DD-PBE0": 0.63, "HISS": 0.71, "HSE06, relaxed": 0.61}, "barrier_eV": {"r²SCAN": 0.85, "HSE06": 0.82, "DD-PBE0": 0.84, "HISS": 0.93, "HSE06, relaxed": 0.82}, "barrier's_range_across_methods": {"eV": 0.11, "percent_of_their_mean": 13}, "zero-point_change_eV": -0.03, "other_saddles_that_slow_it": [{"over_r²SCAN's_highest_eV": {"r²SCAN": -0.12, "HSE06": -0.1, "DD-PBE0": -0.11, "HISS": -0.15}, "imaginary_wavenumber_cm⁻¹": 132, "zero-point_change_eV": -0.02, "prefactor_THz": {"100 °C": 8.9, "250 °C": 8.7, "400 °C": 8.6}}], "rates": {"100 °C": {"prefactor_THz": 15.0, "log10_of_the_rate_per_second": {"r²SCAN": 1.7, "HSE06": 2.1, "DD-PBE0": 1.8, "HISS": 0.7, "HSE06, relaxed": 2.1}, "range_in_decades": 1.5}, "250 °C": {"prefactor_THz": 14.0, "log10_of_the_rate_per_second": {"r²SCAN": 4.9, "HSE06": 5.2, "DD-PBE0": 5.0, "HISS": 4.2, "HSE06, relaxed": 5.2}, "range_in_decades": 1.0}, "400 °C": {"prefactor_THz": 14.0, "log10_of_the_rate_per_second": {"r²SCAN": 6.7, "HSE06": 6.9, "DD-PBE0": 6.8, "HISS": 6.1, "HSE06, relaxed": 6.9}, "range_in_decades": 0.8}}, "notes": ["Its rates count the other saddle given too, while the barrier and the prefactor beside them are those of r²SCAN's highest alone. A height over it is from single points at both saddles, as the search left them, with spin tested only at a narrow gap. Relaxed HSE06 takes HSE06's."]}, {"hop": "F moves to another place", "its_move_Å": 4.47, "its_metals": {"kept": "none", "lost": "In2", "gained": "In3Ga"}, "saddles_on_the_way": 1, "film's_change": {"furthest_move": "F by 4.47 Å", "move_over_0.5_Å": "1 F and 2 O", "bonds_made": "1 Zn–O"}, "saddle": {"its_unstable_mode_moves_most": "F", "its_anions": [{"atom": "F", "its_metals_(and_how_many_O_each_has)": "Ga at 2.03 Å (4 O), In at 2.19 Å (4 O), In at 2.21 Å (5 O)", "Bader_charge_e": -0.8}], "atoms_within_3.5_Å_of_the_moving_F_xyz": "F 0.00 0.00 0.00; Ga -1.95 0.50 0.28; In 0.52 0.08 2.13; In 0.03 -1.03 -1.95; O -0.91 1.58 1.52; O 1.14 -2.17 -0.28; O -1.98 -0.31 -1.46; O 2.21 0.81 1.31; O 1.75 0.16 -2.06; O -2.36 -1.13 1.12; In 2.93 1.05 -0.64; In -0.20 -3.16 0.92; O 0.37 -1.90 2.81; In -0.35 3.43 0.56", "imaginary_wavenumber_cm⁻¹": 61}, "end": {"it_is": "a fluoride ion", "its_anions": [{"atom": "F", "its_metals_(and_how_many_O_each_has)": "In at 2.19 Å (4 O), In at 2.21 Å (4 O), Ga at 2.24 Å (4 O), In at 2.39 Å (4 O)", "Bader_charge_e": -0.81}]}, "end_over_the_start_eV": {"r²SCAN": 0.37, "HSE06": 0.35, "DD-PBE0": 0.34, "HISS": 0.32, "HSE06, relaxed": 0.34}, "barrier_eV": {"r²SCAN": 1.29, "HSE06": 1.34, "DD-PBE0": 1.35, "HISS": 1.44, "HSE06, relaxed": 1.35}, "barrier's_range_across_methods": {"eV": 0.15, "percent_of_their_mean": 11}, "zero-point_change_eV": -0.01, "rates": {"100 °C": {"prefactor_THz": 0.76, "log10_of_the_rate_per_second": {"r²SCAN": -5.5, "HSE06": -6.2, "DD-PBE0": -6.3, "HISS": -7.6, "HSE06, relaxed": -6.4}, "range_in_decades": 2.1}, "250 °C": {"prefactor_THz": 0.72, "log10_of_the_rate_per_second": {"r²SCAN": -0.5, "HSE06": -1.0, "DD-PBE0": -1.1, "HISS": -2.0, "HSE06, relaxed": -1.2}, "range_in_decades": 1.5}, "400 °C": {"prefactor_THz": 0.71, "log10_of_the_rate_per_second": {"r²SCAN": 2.2, "HSE06": 1.8, "DD-PBE0": 1.8, "HISS": 1.1, "HSE06, relaxed": 1.7}, "range_in_decades": 1.2}}}, {"hop": "F changes places with an O", "its_move_Å": 2.92, "its_metals": {"kept": "In", "lost": "In", "gained": "Zn2"}, "saddles_on_the_way": 3, "film's_change": {"furthest_move": "F by 2.92 Å", "move_over_0.5_Å": "1 F, 1 O and 1 Zn", "bonds_broken": "1 Ga–O and 2 Zn–O", "bonds_made": "1 In–O and 1 Zn–O"}, "saddle": {"its_unstable_mode_moves_most": "F", "its_anions": [{"atom": "F", "its_metals_(and_how_many_O_each_has)": "Ga at 1.91 Å (4 O), Zn at 2.00 Å (5 O)", "Bader_charge_e": -0.8}], "atoms_within_3.5_Å_of_the_moving_F_xyz": "F 0.00 0.00 0.00; Ga -1.87 0.21 -0.30; Zn 1.85 -0.51 0.55; O -1.30 1.98 -0.58; O 0.79 -1.67 1.74; Zn 0.21 -0.94 -2.40; O 1.87 -1.16 -1.40; O -2.15 -0.72 1.34; O -1.65 -0.41 -2.10; O 2.82 1.21 -0.27; In -0.74 -0.98 2.87; Zn -1.20 2.69 1.20", "imaginary_wavenumber_cm⁻¹": 79}, "end": {"it_is": "a fluoride ion", "its_anions": [{"atom": "F", "its_metals_(and_how_many_O_each_has)": "Zn at 2.07 Å (4 O), Zn at 2.10 Å (4 O), In at 2.29 Å (5 O)", "Bader_charge_e": -0.81}]}, "end_over_the_start_eV": {"r²SCAN": 0.74, "HSE06": 0.68, "DD-PBE0": 0.67, "HISS": 0.66, "HSE06, relaxed": 0.68}, "barrier_eV": {"r²SCAN": 2.34, "HSE06": 2.17, "DD-PBE0": 2.13, "HISS": 2.0, "HSE06, relaxed": 2.18}, "barrier's_range_across_methods": {"eV": 0.34, "percent_of_their_mean": 16}, "zero-point_change_eV": 0.08, "rates": {"100 °C": {"prefactor_THz": 0.13, "log10_of_the_rate_per_second": {"r²SCAN": -20.5, "HSE06": -18.3, "DD-PBE0": -17.6, "HISS": -15.9, "HSE06, relaxed": -18.3}, "range_in_decades": 4.6}, "250 °C": {"prefactor_THz": 0.2, "log10_of_the_rate_per_second": {"r²SCAN": -11.3, "HSE06": -9.7, "DD-PBE0": -9.2, "HISS": -8.0, "HSE06, relaxed": -9.7}, "range_in_decades": 3.3}, "400 °C": {"prefactor_THz": 0.24, "log10_of_the_rate_per_second": {"r²SCAN": -6.2, "HSE06": -4.9, "DD-PBE0": -4.6, "HISS": -3.6, "HSE06, relaxed": -4.9}, "range_in_decades": 2.6}}}], "barriers_of_the_other_hops_that_were_found,_in_r²SCAN_at_the_lower_cutoff_eV": [2.36, 2.42, 2.5]}], "note_on_the_runs": "A run of rough relaxations has up to four, with the time of all and the steps of the longest.", "run_times": ["rough r²SCAN relaxations of a search, in our DFT code, 12 runs (169 atoms): 140 to 1,815 s each on 4 vCPUs (AMD EPYC, Intel Xeon).", "rough r²SCAN bands, with their saddles and descents, in our DFT code, 51 runs (169 atoms): 345 to 4,738 s each on 4 vCPUs (AMD EPYC, Intel Xeon).", "r²SCAN saddle search and single point, in our DFT code, 4 runs (169 atoms): 237 to 409 s each on 8 vCPUs (AMD EPYC, Intel Xeon).", "single points in HSE06, DD-PBE0, HISS, with the search for lower states, in our DFT code, 3 runs (169 atoms): 39 to 51 s each on one H100.", "HSE06 saddle search and single point, in our DFT code, 4 runs (169 atoms): 31 to 41 s each on one H100.", "r²SCAN relaxation and single point, in our DFT code, 4 runs (169 atoms): 251 to 676 s each on 8 vCPUs (AMD EPYC, Intel Xeon).", "single points in HSE06, DD-PBE0, HISS, with the search for lower states, in our DFT code, 5 runs (169 atoms): 623 to 1,027 s each on 16 vCPUs (AMD EPYC).", "HSE06 relaxation and single point, in our DFT code, 2 runs (169 atoms): 439 to 580 s each on 16 vCPUs (AMD EPYC).", "the whole cell's rough r²SCAN force constants, by finite differences, in our DFT code, 6 runs (169 atoms): 205 to 287 s each on one H100.", "HSE06 relaxation and single point, in our DFT code, 2 runs (169 atoms): 25 to 51 s each on one H100.", "the whole cell's rough r²SCAN force constants, by finite differences, in our DFT code, 2 runs (169 atoms): 13,220 to 14,552 s each on 4 vCPUs (AMD EPYC).", "single points in r²SCAN, HSE06, DD-PBE0, HISS, with the search for lower states, in our DFT code, 3 runs (169 atoms): 42 to 54 s each on one H100."]}